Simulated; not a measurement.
{"formula": "La2Ni9Al16", "space_group": "Immm", "property": "orbital make-up of the electronic states", "method": {"name": "r²SCAN, with Löwdin's projections of the states", "program": "our DFT code", "known_error": "In our tests on 61 crystals, our DFT code and VASP agreed within 0.05 eV on a centre and 1 point on a share nine times in ten, but another choice of orbitals often changes a share by 10 to 60% of itself, and typically moves a centre by 0.1 eV, or by 0.3 for an early metal's d and 0.7 for a metal's p."}, "notes": ["Our DFT code projects the states on free atoms' orbitals, made orthogonal by Löwdin's method, and our own script averages over energy, so counts and shares are approximate.", "A shell's centre is the mean energy of the middle 80% of its filled states, over all its element's atoms, and its marks are the means around their 10% and 90% points. Its count includes its share of the bonds, so a formally empty shell has one too.", "Energies are from the Fermi level, and states are counted down to −12 eV, or −17 for La 5d and Al 3p. A shell may have gaps between its marks, so its centre is a mean and needn't be a level. Weight in a distant band can pull a mark far out, and the centre too.", "Densities of states are of both spins, and are converged to about 5%, except beside narrow peaks and in dips. Those at the Fermi level are averaged over about 0.1 eV, so beside a steep edge they take in its tail.", "The rest of the states lies in shells that aren't named, such as most elements' outer s, or in no orbital, as between the atoms. Most metals' empty p shells aren't projected on, so their neighbours' counts and shares take in part of that weight.", "The d shell of La is wide enough to take in part of the neighbours' states, so its weight in the filled states and at the Fermi level can be too high.", "The f shell of La is empty in the free atom, so its count is mixed in from other states, and its weight in the filled states and at the Fermi level depends much on the projection."], "structure": {"cell": {"a": 4.037, "b": 11.256, "c": 17.674}, "sites": [["La", "4i", 0, 0, 0.2284], ["Ni", "2a", 0, 0, 0], ["Ni", "4h", 0, 0.2734, 0.5], ["Ni", "4j", 0.5, 0, 0.3795], ["Ni", "8l", 0, 0.3121, 0.3428], ["Al", "4g", 0, 0.3829, 0], ["Al", "4j", 0.5, 0, 0.0812], ["Al", "8l", 0, 0.1213, 0.3968], ["Al", "8l", 0, 0.1719, 0.0795], ["Al", "8l", 0, 0.303, 0.2045]], "relaxed_in": "r²SCAN", "starting_structure": "a guess, made by putting other elements into a known structure and scaling its cell"}, "values": {"filled_shells": {"La 5d": {"electrons_per_atom": 2.4, "centre_eV": -2.42, "lower_mark_eV": -6.1, "upper_mark_eV": -0.4}, "La 4f": {"electrons_per_atom": 0.2, "centre_eV": -1.69, "lower_mark_eV": -4.2, "upper_mark_eV": -0.3}, "Ni 3d": {"electrons_per_atom": 8.9, "centre_eV": -2.28, "lower_mark_eV": -3.6, "upper_mark_eV": -1.2}, "Al 3p": {"electrons_per_atom": 2.3, "centre_eV": -3.82, "lower_mark_eV": -8.1, "upper_mark_eV": -0.8}}, "states_at_the_fermi_level_per_eV_per_atom": 0.31, "mean_states_per_eV_per_atom_in_ranges_from_the_fermi_level": {"−1.5 to 0 eV": 0.56, "−0.3 to 0 eV": 0.38, "0 to 0.3 eV": 0.28, "0 to 1.5 eV": 0.25}, "shares_at_the_fermi_level_percent": {"Al 3p": 40, "Ni 3d": 32, "La 5d": 13, "La 4f": 2, "the rest": 14}, "states_at_the_fermi_level_per_eV_per_atom_of_its_element": {"La 5d": 0.54, "La 4f": 0.067, "Ni 3d": 0.3, "Al 3p": 0.21}}, "ground_state": {"method": "r²SCAN", "program": "our DFT code", "energy_above_hull_meV_per_atom": 33, "magnetic_order": "none"}, "notes_on_the_results": {"notes": ["Within 1.5 eV of the Fermi level the density of states, per eV and atom and averaged over about 0.1 eV, is highest (0.87) at −1.35 eV. Within 1.5 eV of the Fermi level it is lowest (0.17) at +1.30 eV."]}, "run_times": {"this_property": ["Our DFT code, r²SCAN single point with density of states (27 atoms, 9×9×9 k-mesh, 17×17×17 k-mesh for the density of states): 8.0 min on 16 vCPUs (Intel Xeon)."]}}